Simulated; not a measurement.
{"material": "amorphous Ge₂₁Ga₇S₄₂.₅Te₂₉.₅", "family": "chalcogenide glasses", "design": {"Ge": 21, "As": 0, "Sb": 0, "Si": 0, "Ga": 7, "chalcogens": {"S": 59, "Te": 41}}, "nominal_atomic_percent": {"Ge": 21, "Ga": 7, "S": 42.48, "Te": 29.52}, "method": "One small cell of this glass, which a learned potential quenched from the melt. r²SCAN-D3 in the DFT code relaxed the atoms without spin, in a cell whose volume the potential had set, and HSE06 was run on the result. A gap lies between a cell's highest filled and lowest empty levels at Γ. The gap without tail states leaves about four orbitals per hundred atoms out of each band. The formation energy is from the elements' crystals, with no correction. The quench is many orders of magnitude faster than any real melt's, and the glass has no hydrogen or pores, so a deposited film may be denser or lighter. This composition may crystallise or unmix when it is really melted. In tests r²SCAN-D3 lowered the potential's resting cells by 20 to 75 meV/atom, so the potential's structures are approximate.", "check_against_measurements": "None of these values has been checked against measurements.", "atoms_in_the_cell": {"Ga": 6, "Ge": 17, "S": 35, "Te": 24}, "shows_crystalline_order": false, "formation_energy_ev_per_atom": -0.219, "r2scan_gap_ev": 0.433, "r2scan_gap_without_tail_states_ev": 1.256, "hse06_gap_ev": 0.779, "hse06_gap_without_tail_states_ev": 1.652, "relaxation": {"converged": true, "steps": 21, "energy_change_ev": -2.069, "largest_force_left_ev_per_angstrom": 0.028}, "structure_from_the_learned_potential": {"cubic_cell_side_angstrom": 13.513, "positions_angstrom": {"Ga": [[12.5, 0.95, 1.702], [1.718, 12.435, 9.652], [3.785, 11.978, 12.881], [2.523, 3.894, 11.324], [1.382, 1.393, 12.438], [11.053, 3.366, 3.857]], "Ge": [[7.256, 11.621, 11.431], [5.534, 12.042, 2.474], [9.059, 2.927, 10.72], [7.736, 3.088, 5.222], [5.728, 3.737, 10.343], [7.17, 12.983, 4.898], [12.417, 5.833, 6.102], [9.863, 11.565, 10.159], [9.688, 0.267, 13.005], [0.445, 1.974, 8.496], [11.336, 8.662, 8.834], [1.897, 6.372, 2.208], [3.458, 9.405, 1.659], [7.638, 5.55, 12.338], [5.269, 7.096, 10.321], [10.439, 11.824, 4.189], [10.526, 3.373, 7.543]], "S": [[2.213, 10.487, 0.155], [6.669, 7.554, 12.035], [0.431, 2.92, 10.939], [9.138, 5.167, 10.703], [5.246, 10.731, 11.579], [11.749, 5.155, 8.141], [6.109, 5.49, 9.011], [3.804, 2.967, 9.689], [5.653, 9.958, 1.679], [7.926, 12.424, 9.449], [8.557, 4.235, 6.974], [2.934, 0.016, 11.291], [7.519, 13.179, 13.0], [12.33, 3.187, 1.973], [8.919, 2.629, 3.451], [0.087, 13.501, 13.507], [5.938, 4.103, 12.529], [10.476, 13.405, 1.551], [8.911, 10.09, 11.568], [5.175, 11.942, 4.702], [9.65, 2.498, 12.822], [2.671, 9.778, 3.7], [7.154, 2.08, 9.933], [7.503, 13.12, 2.697], [13.305, 13.451, 9.14], [8.83, 11.857, 5.879], [4.298, 13.317, 1.172], [6.785, 1.287, 6.146], [11.194, 10.966, 8.515], [2.79, 2.91, 13.369], [10.571, 2.028, 9.324], [3.585, 7.231, 1.014], [11.019, 5.57, 4.421], [11.075, 12.91, 11.481], [8.758, 5.381, 0.761]], "Te": [[11.818, 1.876, 5.866], [8.651, 8.295, 8.5], [2.729, 6.556, 11.223], [1.844, 8.943, 7.892], [0.574, 0.207, 3.76], [3.18, 12.337, 7.492], [12.959, 9.459, 1.818], [8.202, 8.053, 5.81], [12.862, 11.874, 5.403], [1.242, 9.975, 10.402], [12.469, 8.469, 6.316], [2.007, 6.191, 8.43], [7.638, 6.953, 2.187], [2.103, 7.46, 4.583], [5.767, 4.72, 4.565], [5.226, 9.243, 8.686], [13.113, 6.832, 1.068], [8.998, 9.188, 1.295], [1.953, 3.677, 2.664], [4.715, 2.956, 2.797], [1.311, 4.69, 5.593], [5.434, 7.986, 6.202], [2.54, 1.341, 6.658], [10.704, 9.068, 3.52]]}}, "structure_relaxed_by_dft": {"cubic_cell_side_angstrom": 13.513, "positions_angstrom": {"Ga": [[12.061, 1.351, 1.147], [1.819, 12.435, 9.795], [3.754, 11.813, 13.039], [2.535, 3.894, 11.492], [1.49, 1.372, 12.696], [10.79, 3.538, 3.733]], "Ge": [[7.178, 11.509, 11.309], [5.546, 11.816, 2.582], [9.011, 2.87, 10.497], [7.524, 3.088, 5.163], [5.706, 3.666, 10.267], [7.212, 12.906, 4.847], [12.4, 5.802, 6.02], [9.777, 11.528, 10.028], [9.492, 0.172, 12.838], [0.288, 2.134, 8.886], [11.447, 8.702, 8.9], [1.706, 6.463, 2.304], [3.512, 9.175, 1.639], [7.711, 5.485, 12.272], [5.341, 7.097, 10.346], [10.621, 12.694, 4.383], [10.456, 3.245, 7.334]], "S": [[2.361, 10.073, 13.466], [6.727, 7.474, 12.08], [0.467, 2.899, 11.248], [9.13, 5.093, 10.562], [5.174, 10.66, 11.553], [11.697, 5.001, 7.985], [5.988, 5.47, 8.987], [3.686, 2.917, 9.808], [5.671, 9.762, 1.669], [7.825, 12.384, 9.348], [8.505, 4.159, 6.866], [2.914, 13.409, 11.598], [7.383, 12.982, 12.946], [12.119, 3.425, 1.853], [8.652, 2.867, 3.284], [0.204, 0.107, 0.456], [6.007, 4.036, 12.445], [10.292, 0.021, 1.387], [8.842, 9.951, 11.35], [5.299, 11.701, 4.804], [9.51, 2.386, 12.6], [2.628, 9.579, 3.631], [7.104, 2.076, 9.654], [7.477, 12.93, 2.638], [13.442, 13.499, 9.32], [8.977, 12.083, 5.921], [4.145, 13.031, 1.386], [6.466, 1.258, 5.842], [11.266, 11.001, 8.524], [2.897, 2.975, 0.037], [10.549, 1.947, 9.158], [3.59, 6.956, 1.166], [11.026, 5.74, 4.302], [10.942, 12.847, 11.398], [8.994, 5.457, 0.581]], "Te": [[11.753, 1.929, 5.576], [8.644, 8.361, 8.55], [2.759, 6.594, 11.276], [2.13, 9.109, 7.913], [1.264, 13.264, 4.404], [3.502, 12.319, 7.809], [12.959, 9.937, 1.613], [8.423, 7.723, 5.876], [12.855, 11.847, 5.756], [1.077, 9.897, 10.268], [12.574, 8.409, 6.433], [2.051, 6.332, 8.585], [7.872, 6.929, 2.115], [2.374, 7.291, 4.688], [5.553, 4.838, 4.922], [5.585, 9.219, 8.612], [13.081, 7.281, 1.031], [8.976, 9.321, 1.421], [1.766, 3.748, 2.783], [4.583, 3.5, 2.728], [1.278, 4.479, 5.558], [5.683, 8.159, 6.124], [2.514, 1.024, 6.513], [10.84, 9.79, 3.394]]}}, "run_times": ["a learned potential's quench at 0.5 K/ps in LAMMPS, 4 melts to a run, 4 runs (400 atoms): 6,420 to 6,956 s each on 4 vCPUs (AMD EPYC).", "a learned potential's quench of 6 small cells in LAMMPS (81 atoms): 417 s on 4 vCPUs (AMD EPYC).", "r²SCAN-D3 relaxation, 6 runs (79 to 82 atoms): 131 to 433 s each on 16 vCPUs (AMD EPYC, Intel Xeon).", "r²SCAN-D3 single point, 6 runs (79 to 82 atoms): 12 to 23 s each on 16 vCPUs (AMD EPYC, Intel Xeon).", "HSE06 single point, 6 runs (79 to 82 atoms): 20 to 49 s each on 16 vCPUs (AMD EPYC, Intel Xeon)."]}